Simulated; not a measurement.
{"material": "amorphous Si₈₀Sc₂₀ oxynitride with 30% N", "family": "silicate, aluminate and oxynitride glasses", "design": {"Al": 0, "Mg": 0, "Sr": 0, "La": 0, "Y": 0, "Sc": 20, "Ta": 0, "Ti": 0, "nitrogen": 30}, "nominal_atomic_percent": {"Si": 30.16, "Sc": 7.54, "O": 43.61, "N": 18.69}, "method": "One small cell of this glass, which a learned potential quenched from the melt. r²SCAN in the DFT code relaxed the atoms without spin, in a cell whose volume the potential had set, and HSE06 was run on the result. A gap lies between a cell's highest filled and lowest empty levels at Γ, so tail and defect states count. The formation energy is from the elements' crystals and O₂ and N₂ molecules, with no correction. The quench is many orders of magnitude faster than any real melt's, and the glass has no hydrogen or pores, so a deposited film may be denser or lighter. This composition may crystallise, unmix or lose nitrogen when it is really melted.", "check_against_measurements": "None of these values has been checked against measurements.", "atoms_in_the_cell": {"N": 16, "O": 35, "Sc": 6, "Si": 25}, "shows_crystalline_order": false, "formation_energy_ev_per_atom": -2.374, "r2scan_gap_ev": 3.038, "hse06_gap_ev": 4.26, "relaxation": {"converged": true, "steps": 6, "energy_change_ev": -0.139, "largest_force_left_ev_per_angstrom": 0.049}, "structure_from_the_learned_potential": {"cubic_cell_side_angstrom": 10.168, "positions_angstrom": {"N": [[8.98, 8.774, 1.243], [4.256, 5.389, 7.987], [1.13, 10.124, 2.232], [3.593, 9.191, 1.083], [0.905, 2.195, 7.454], [7.664, 1.148, 9.693], [5.201, 2.192, 0.501], [1.319, 5.499, 4.083], [2.364, 8.141, 4.759], [7.704, 4.861, 0.907], [2.86, 0.379, 8.847], [9.866, 8.048, 3.907], [1.149, 8.545, 9.957], [6.194, 9.877, 1.369], [6.277, 9.498, 8.006], [8.979, 3.718, 8.672]], "O": [[7.513, 2.112, 2.082], [4.224, 1.098, 2.798], [6.601, 6.914, 7.072], [3.283, 0.355, 5.776], [9.96, 4.112, 6.045], [6.637, 5.142, 8.804], [8.674, 10.118, 3.617], [1.685, 7.491, 2.241], [2.538, 5.768, 10.138], [1.539, 8.933, 7.177], [0.366, 4.337, 0.54], [0.902, 0.375, 5.04], [7.849, 2.601, 5.327], [9.392, 6.479, 9.694], [8.788, 4.824, 3.766], [7.519, 8.791, 5.642], [6.081, 4.514, 6.154], [4.733, 8.807, 3.52], [8.879, 8.877, 8.73], [2.578, 3.112, 9.521], [0.353, 2.829, 3.971], [5.211, 3.715, 2.881], [4.198, 6.251, 4.23], [3.548, 7.939, 8.873], [2.989, 2.831, 4.846], [4.818, 8.293, 5.963], [7.238, 7.96, 3.111], [1.155, 4.854, 8.232], [5.369, 1.965, 5.551], [3.682, 2.419, 7.425], [2.861, 3.132, 2.167], [8.516, 1.085, 7.463], [6.526, 2.682, 7.793], [6.827, 7.449, 0.418], [4.929, 5.869, 0.329]], "Sc": [[4.771, 3.461, 8.977], [7.35, 3.917, 2.781], [9.689, 1.753, 5.664], [3.259, 4.599, 3.751], [4.7, 9.767, 9.522], [1.843, 1.624, 3.353]], "Si": [[1.973, 9.506, 5.699], [7.805, 10.054, 8.476], [9.656, 8.098, 9.952], [9.845, 9.379, 2.658], [7.314, 8.508, 1.564], [6.568, 5.856, 0.149], [3.815, 6.334, 9.311], [4.41, 2.579, 2.008], [0.034, 4.422, 4.395], [4.053, 7.8, 4.601], [5.827, 5.563, 7.395], [6.519, 2.94, 6.112], [6.265, 8.444, 6.67], [2.168, 9.006, 8.673], [1.957, 8.86, 1.354], [9.095, 4.877, 10.072], [8.269, 8.59, 4.243], [8.002, 2.334, 8.518], [4.65, 9.746, 2.24], [3.801, 1.879, 5.853], [0.196, 3.729, 7.576], [2.31, 1.891, 8.319], [1.205, 7.199, 3.808], [6.719, 1.35, 0.935], [1.662, 4.496, 9.747]]}}, "structure_relaxed_by_dft": {"cubic_cell_side_angstrom": 10.168, "positions_angstrom": {"N": [[8.983, 8.771, 1.224], [4.283, 5.378, 7.987], [1.132, 10.122, 2.23], [3.591, 9.225, 1.09], [0.926, 2.233, 7.438], [7.65, 1.136, 9.716], [5.195, 2.198, 0.526], [1.308, 5.497, 4.088], [2.35, 8.151, 4.751], [7.7, 4.89, 0.896], [2.85, 0.364, 8.836], [9.858, 8.037, 3.858], [1.158, 8.531, 9.967], [6.187, 9.881, 1.384], [6.303, 9.478, 7.987], [9.005, 3.706, 8.689]], "O": [[7.498, 2.135, 2.099], [4.218, 1.098, 2.824], [6.596, 6.905, 6.944], [3.243, 0.352, 5.811], [9.942, 4.164, 6.062], [6.695, 5.225, 8.754], [8.623, 10.087, 3.534], [1.714, 7.481, 2.237], [2.561, 5.762, 10.146], [1.515, 8.909, 7.183], [0.369, 4.36, 0.552], [0.856, 0.359, 5.07], [7.869, 2.567, 5.391], [9.393, 6.485, 9.688], [8.766, 4.807, 3.773], [7.503, 8.812, 5.588], [6.08, 4.469, 6.163], [4.733, 8.774, 3.513], [8.911, 8.888, 8.712], [2.572, 3.123, 9.512], [0.357, 2.83, 4.021], [5.207, 3.715, 2.902], [4.204, 6.249, 4.256], [3.557, 7.936, 8.863], [3.002, 2.813, 4.857], [4.793, 8.318, 5.971], [7.229, 7.912, 3.065], [1.144, 4.885, 8.245], [5.383, 1.926, 5.582], [3.691, 2.395, 7.447], [2.855, 3.12, 2.185], [8.545, 1.088, 7.503], [6.537, 2.685, 7.842], [6.83, 7.485, 0.363], [4.959, 5.887, 0.311]], "Sc": [[4.781, 3.432, 8.953], [7.33, 3.946, 2.766], [9.721, 1.741, 5.699], [3.256, 4.609, 3.795], [4.685, 9.753, 9.545], [1.819, 1.641, 3.33]], "Si": [[1.943, 9.495, 5.707], [7.812, 10.048, 8.481], [9.66, 8.102, 9.943], [9.843, 9.38, 2.639], [7.316, 8.509, 1.542], [6.593, 5.887, 0.102], [3.833, 6.325, 9.305], [4.406, 2.577, 2.039], [0.015, 4.437, 4.406], [4.035, 7.803, 4.617], [5.849, 5.569, 7.359], [6.534, 2.904, 6.147], [6.266, 8.456, 6.629], [2.151, 8.993, 8.67], [1.961, 8.861, 1.359], [9.097, 4.893, 10.074], [8.25, 8.576, 4.187], [8.03, 2.323, 8.551], [4.648, 9.75, 2.265], [3.806, 1.86, 5.868], [0.202, 3.766, 7.569], [2.304, 1.881, 8.33], [1.197, 7.192, 3.795], [6.71, 1.355, 0.957], [1.657, 4.512, 9.747]]}}, "run_times": ["a learned potential's quench at 7 K/ps in LAMMPS, 4 melts to a run, 4 runs (398 to 403 atoms): 3,990 to 4,404 s each on 4 vCPUs (AMD EPYC).", "a learned potential's quench of 6 small cells in LAMMPS (77 atoms): 195 s on 4 vCPUs (AMD EPYC).", "r²SCAN relaxation, 6 runs (77 to 82 atoms): 31 to 60 s each on 16 vCPUs (Intel Xeon).", "r²SCAN single point, 6 runs (77 to 82 atoms): 9 to 15 s each on 16 vCPUs (Intel Xeon).", "HSE06 single point, 6 runs (77 to 82 atoms): 20 to 35 s each on 16 vCPUs (Intel Xeon)."]}